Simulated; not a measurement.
{"property": "local vibrational modes of a defect", "host": "silicon", "formula": "Si", "defect": "Pt on a site of Si paired with an interstitial F", "symbol": "Pt_Si–F_i", "charge": "+1", "space_group_of_the_host": "Fd-3m", "series": ["Local modes of an interstitial F paired with another defect, in silicon", "Local modes of Pt_Si–F_i in silicon, by charge", "Local modes of Pt_Si–F_i(+1) across hosts"], "method": "Every value is calculated by DFT, and not measured, in the plane-wave PAW program VASP 6.6.1, and is in the meta-GGA r²SCAN unless it's under another method's name. The cell has 216 sites, on the lattice of r²SCAN in our DFT code, with one mean-value k-point, a cutoff of 500 eV and the PAW files F_GW_new, Pt_sv_GW and Si. Its charge has a uniform background, and its forces no correction for that. Each run began with a rough one in PBEsol, from neutral atoms, whose mismatch in charge can set off a BRMIX warning there. The form and spin that it starts from were the lowest at this charge in HSE06, in a search of many sites, shapes and spins in our DFT code, on an earlier build, in which this charge is stable for some Fermi levels. That leaves out states whose carrier spreads into the host's bands. Such a search misses a lower form in about 4% of cases. r²SCAN relaxed that start, and moved the light atom (F#1) by ±0.02 Å along three axes. The other force constants began as the perfect supercell's in r²SCAN, with guessed springs for new bonds. Those that a local mode needs were then calculated, by further moves along it, until at least 95% of it lay along calculated moves. That analysis is by our own code. To compare methods, r²SCAN, the screened hybrid HSE06 and the GGAs PBEsol and RPBE were each set to relax the defect in a cell of 64 sites with one k-point, and to move it there along the highest of those modes, up to three (only the highest of a degenerate set), allowing for a small change in their shape. All keep that one lattice. Each method's own would change its values. There is no dispersion term, spin–orbit coupling, temperature or zero-point expansion of the lattice.", "lab_check": "For modes of heavier atoms, r²SCAN passed a check against 45 measured lines in semiconductors, with none in an oxide. It found no mode for one. Its harmonic values of the rest were 2.0% off on average and 9% at worst, and its changes between defects in one host were 8% off, with the right sign in 269 of the 270 that were over 3%. HSE06 was about 2% off, and PBEsol and RPBE 3 to 4% too low. Over both H and heavier atoms, 45 isotope shifts were 4.6% off. Most of the measured lines were read in abstracts, reviews and tables, and no mode in a gap of the host's bands was among them.", "known_error": "In four defects in silicon, a 2×2×2 k-mesh changed the local modes in this cell by at most 1.3%. But it changed the two of H beside Pt by 6% and 25%, and H beside Ag didn't converge on it, so a defect with a deep level and a soft bond can be much further off. Harder PAW files at 950 eV changed 115 defects' modes by 0.5% on average and 7% at most. Moving every atom changed three defects' by at most 0.2%. A mode near a band's edge can count as local in one cell and not in another, and one can be missed if it's weakly localised, above all in a gap, or if it lies mostly on a displaced neighbour. Under 1,000 cm⁻¹ HSE06's values, which come from its forces, are now and then rough. ", "definitions": "A local mode here lies outside the perfect crystal's phonon bands (over 1% above their top, or in a gap and 2.5% clear of them), and has at least 30% of its kinetic energy on the light atoms and their neighbours. The defect's other atoms may have modes of their own, which are given apart, and only where they were calculated and lie over 2% above the bands. The point group is that of the atoms within about 3 Å of the defect, to 0.05 Å. Modes that it makes degenerate are given as one, at their mean, since the cell's shape and its k-points can split them, and can lower the point group too. Wavenumbers are harmonic unless they're called anharmonic, and are for each element's commonest isotope. Whether a mode shows in infrared absorption or Raman scattering isn't calculated. A light atom's force constants and own wavenumbers are with every other atom held, along its three principal axes, and aren't lines of a spectrum. Its quartiles are those of the wavenumbers among which its kinetic energy along that axis is shared once all atoms move. Inside the host's bands these are rough, since they rest mostly on the perfect crystal's force constants, and are no sharp lines. A small v is a vacancy.", "notes": ["The partly guessed force constants suggest a further mode above the host's bands, on the defect's other atoms. It wasn't calculated, and may be false."], "structure_in_r²SCAN": {"shape": "One F lies between the sites, with 1 Si at 1.63 Å. One Pt lies between the sites, with 6 Si at 2.37 to 2.72 Å and 1 F at 2.80 Å. A 4-fold site of Si is empty, 1.07 Å from the F and 1.72 Å from the Pt. Those two atoms are 2.80 Å apart.", "point_group": "Cs, but within 0.15 Å of C3v", "atoms_Å": {"F#1": "0.000 0.000 0.000", "Si#2": "0.959 0.955 -0.904", "Pt#3": "-1.589 -1.595 1.659"}, "largest_force_left_eV/Å": 0.005}, "electrons_in_r²SCAN": {"net_spin_μB": 0, "least_gap_within_one_spin_at_the_k_point_eV": 0.99, "energies_of_other_net_spins_above_it_unrelaxed_with_64_sites_and_one_k_point_eV": {"2 μB": 1.27}}, "top_of_the_host's_phonon_bands_in_r²SCAN": "519 cm⁻¹, from the force constants of a perfect cell of 216 sites.", "local_modes": [{"r²SCAN_wavenumber_cm⁻¹": 792, "degeneracy": 1, "lies": "53% above the host's phonon bands", "motion": "It mainly stretches Si#2–F#1.", "shares_of_its_kinetic_energy": {"F#1": 0.6, "Si#2": 0.39}, "moves_for_a_longest_of_1": {"F#1": "-0.59 -0.58 0.56", "Si#2": "0.39 0.39 -0.37"}, "changes_of_bonds_with_those_moves": {"F#1–Si#2": 1.66}, "direction_of_F#1's_move": "1° from a ⟨111⟩ direction", "isotopes_in_r²SCAN": [{"change": "³⁰Si in place of ²⁸Si at Si#2", "wavenumber_cm⁻¹": 782, "shift_cm⁻¹": -10.4}], "by_method_with_64_sites_and_one_k_point_cm⁻¹": {"r²SCAN": 810, "HSE06": 815, "PBEsol": 765, "RPBE": 766}, "methods'_range_as_%_of_their_mean": 6.3}], "light_atoms_in_r²SCAN": [{"atom": "F#1", "neighbours_Å": {"Si#2": 1.628}, "principal_axes": [{"axis": "-0.59 -0.58 0.56", "force_constant_eV/Å²": 28.3, "own_wavenumber_cm⁻¹": 636, "quartiles_cm⁻¹": [240, 790, 790]}, {"axis": "-0.71 0.71 -0.01", "force_constant_eV/Å²": 1.12, "own_wavenumber_cm⁻¹": 127, "quartiles_cm⁻¹": [60, 60, 150]}, {"axis": "0.39 0.40 0.83", "force_constant_eV/Å²": 1.09, "own_wavenumber_cm⁻¹": 125, "quartiles_cm⁻¹": [60, 60, 150]}]}], "bonds_by_method_with_64_sites_and_one_k_point_Å": {"F#1–Si#2": {"r²SCAN": 1.623, "HSE06": 1.621, "PBEsol": 1.641, "RPBE": 1.645}}, "host_crystal": {"primitive_cell_Å": ["0.0000 2.7221 -2.7221", "-2.7221 -2.7221 0.0000", "0.0000 2.7221 2.7221"], "supercell_matrices": {"216 sites": [[-3, -6, -3], [-3, 0, 3], [-3, 0, -3]], "64 sites": [[-2, -4, -2], [-2, 0, 2], [-2, 0, -2]]}}, "run_times": ["r²SCAN relaxation, force constants and local modes, in VASP, in the main cell (217 atoms): 2,797 s on 32 vCPUs (AMD EPYC).", "r²SCAN relaxation and displacements, in VASP, in the small cell (65 atoms): 526 s on 16 vCPUs (AMD EPYC).", "HSE06 relaxation and displacements, in VASP, in the small cell (65 atoms): 1,116 s on 16 vCPUs (Intel Xeon).", "PBEsol relaxation and displacements, in VASP, in the small cell (65 atoms): 128 s on 16 vCPUs (AMD EPYC).", "RPBE relaxation and displacements, in VASP, in the small cell (65 atoms): 203 s on 16 vCPUs (AMD EPYC).", "r²SCAN single point at another spin, in VASP, in the small cell (65 atoms): 92 s on 16 vCPUs (AMD EPYC)."]}